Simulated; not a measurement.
{"material": "P4₂/mnm TaO₂(100) on Pnma MoO₃(100)", "family": "metals on semiconductors and insulators", "design": {"substrate": "MoO3", "film": "TaO2", "fit": 1}, "method": "One abrupt interface between two stoichiometric slabs in vacuum, at 0 K, with the film strained to the substrate. Indices are on the axes of each space group's standard setting. Each crystal was relaxed beforehand in r²SCAN+rVV10 in VASP. The learned potential PET-MAD ranked its faces and endings, and with D3 chose the arrangement, and but for magnetic metals and some other magnets set the film's thinning and inner displacements and each slab's far face, which DFT holds as they are. r²SCAN+rVV10 in our DFT code (PAW, 480 eV, dipole correction) relaxed up to 6 Å on each side of the interface, and the same atoms of each slab alone, for up to three pairs of endings. The values are those of the pair with the highest work of separation less the cost of its two cuts, which is the potential's less what the bare slabs gain in DFT. Band edges are those of the unstrained bulk crystals in HSE06, plus any spin–orbit shift from r²SCAN in VASP, lined up by the atoms' potentials in each slab's middle, and followed to the interface along any field there.", "check_against_measurements": {"summary": "The barriers were compared with published measurements on 249 pairs, whatever face was measured and with a pair's two barriers related by its measured gap, and were 0.45 eV off for electrons and 0.53 for holes (root mean square), with the largest misses on wide gaps. Their differences between two substrates under one metal beat predicting none, though for electrons only narrowly without the gaps of over 5 eV, but those between two metals on one substrate didn't: they were 0.44 eV off against 0.38, though 70% of those measured at 0.2 eV or more had the right sign. The works were compared with those of 62 pairs, mostly from liquid drops on ceramics or glass and then raised by 28% (the median by which the solid metals' calculated surface energies exceed their liquids' measured surface tensions), and were 0.76 J/m² too high on average, most of all on nitrides, SiC and diamond, and their differences were worse than predicting none (1.04 against 0.54 J/m²). The dipole is unchecked. Where two metals' barriers were calculated to differ by 0.65 eV or more, the measured difference was typically a third of that, so a ranking of metals is the calculation's, and may not hold in real contacts. The 25 electron barriers that were calculated at 0.6 eV or less, with 1.5 eV or more for holes, were 0.5 eV too low on average. About a fifth of the library was added after this comparison: most of its magnets, ordered alloys and semimetals, every crystal of over 24 atoms, and those with Pr, Nd or a noble gas. Eleven electron barriers with those metals, seven of them Cr's, were then 0.77 eV off, or 0.43 without Cr on BN, which was 2.2 eV too low. Three more were stopped unfinished.", "properties": {"electron barrier": {"bar": "missed, with an error in a change of substrate of 0.63 eV, against a bar of 0.40 and 1.31 for predicting no change", "least_change_taken_as_resolved": "0.65 eV"}, "hole barrier": {"bar": "missed, with an error in a change of substrate of 0.80 eV, against a bar of 0.40 and 1.71 for predicting no change", "least_change_taken_as_resolved": "0.8 eV"}}, "failed": {"a barrier's change between two metals on one substrate": "an error of 0.44 eV, against a bar of 0.40 and 0.38 for predicting no change", "work of separation": "an error in a change of 1.04 J/m², against a bar of 0.45 and 0.54 for predicting no change"}}, "known_limit": "Against measurements of liquid metals on crystals with a gap, this method's works of separation did worse than predicting no change. They are those of ideal, clean faces, and can be many times the measured ones, above all on diamond, SiC and nitrides.", "warnings": ["Nothing tests how far the two crystals would react in time, or whether this interface could be grown. Other faces, endings or oxygen contents can give very different values."], "caution": "Some of these results are doubtful; see the notes after them.", "substrate": {"formula": "MoO3", "space_group": "Pnma", "lattice_lengths_A": [13.616, 3.687, 3.901], "face": "(100)", "cells_in_the_ending": 1, "outer_planes_before_relaxing": "O, MoO at 1.8 Å, O at 2.2 Å", "on_the_relaxed_bare_face": "each element's outermost atom lies at a depth of 0.0 Å for O and 1.7 Å for Mo", "hse06_gap_eV": 3.2, "r2scan_rvv10_gap_without_spin_orbit_coupling_eV": 2.25, "spin_orbit_coupling_included": true, "bare_ionisation_energy_eV": 9.53, "bare_electron_affinity_eV": 6.33}, "film": {"formula": "TaO2", "space_group": "P4_2/mnm", "lattice_lengths_A": [4.948, 4.948, 2.853], "face": "(100)", "cells_in_the_ending": 1, "outer_planes_before_relaxing": "O, Ta at 1.1 Å, O at 2.1 Å, O at 2.5 Å", "on_the_relaxed_bare_face": "each element's outermost atom lies at a depth of 0.0 Å for O and 1.3 Å for Ta", "note": "The lattice lengths are the unstrained crystal's, and the bare levels the strained film's.", "bare_work_function_eV": 5.22}, "fit": "6 cells of TaO₂(100) on 6 of MoO₃(100), with [001] along [021], in 86.3 Å² and 234 atoms; the film is strained by +4.6% and −2.6% in the plane and −2.0% along its normal", "values": {"electron_barrier_eV": 0.18, "hole_barrier_eV": 3.02, "work_of_separation_J_per_m2": 2.29, "shortest_distance_across_A": 1.86, "interface_dipole_eV": -1.29}, "standard_errors": {"electron_barrier_eV": 0.2, "hole_barrier_eV": 0.2, "interface_dipole_eV": 0.2}, "definitions": {"electron_barrier_eV": "The substrate's conduction edge less the Fermi level.", "hole_barrier_eV": "The Fermi level less the substrate's valence edge.", "work_of_separation_J_per_m2": "The energy to part the interface into two relaxed slabs, with the film still strained.", "shortest_distance_across_A": "The shortest distance between an atom of the substrate and one of the film.", "interface_dipole_eV": "How far joining raises the film's levels against the substrate's, from where a common vacuum level puts them.", "standard_errors": "Rough allowances for tied endings, a field in a slab, charge in r²SCAN's bands or a semimetal's gap on the k-mesh. They aren't statistical, and leave out the method's own error."}, "search": ["the learned potential PET-MAD, with D3's dispersion, relaxed 32 placings, and has a work of separation of 1.57 J/m² for this one", "MoO₃ ends, before relaxing and in one cell of its face, in O, MoO at 1.8 Å, O at 2.2 Å", "TaO₂ ends, before relaxing and in one cell of its face, in O, Ta at 1.1 Å, O at 2.1 Å, O at 2.5 Å"], "other_endings": [], "bonding": "shortest distance across 1.86 Å (Ta–O, the film's atom first); contacts within 1.17 times their covalent radii and 0.7 Å of both atoms' shortest: Ta–O 13.9 per nm² at 1.86–2.30 Å", "structure": {"cell_A": [[7.374, 3.901, 0.0], [-7.374, 7.803, 0.0], [0.0, 0.0, 46.08]], "symbols": "O Mo O O O O Mo O O Mo O O O O Mo O O Mo O O O O Mo O O Mo O O O O Mo O O Mo O O O O Mo O O Mo O O O O Mo O O Mo O O O O Mo O O Mo O O O O Mo O O Mo O O O O Mo O O Mo O O O O Mo O O Mo O O O O Mo O O Mo O O O O Mo O O Mo O O O O Mo O O Mo O O O O Mo O O Mo O O O O Mo O O Mo O O O O Mo O O Mo O O O O Mo O O Mo O O O O Mo O O Ta O O Ta O O Ta O O Ta O O Ta O O Ta O O Ta O O Ta O O Ta O O Ta O O Ta O O Ta O O Ta O O Ta O O Ta O O Ta O O Ta O O Ta O O Ta O O Ta O O Ta O O Ta O O Ta O O Ta O O Ta O O Ta O O Ta O O Ta O O Ta O O Ta O", "substrate_atoms": 144, "positions_from_the_learned_potential_A": [[-2.77, 4.01, 6.92], [-2.77, 4.18, 8.57], [-2.77, 5.92, 8.79], [-0.93, 3.89, 9.11], [-2.77, 7.8, 10.95], [-0.93, 5.78, 11.25], [-0.92, 7.51, 11.48], [-0.92, 7.67, 13.14], [-2.77, 5.72, 13.74], [-2.77, 5.55, 15.4], [-2.77, 7.72, 15.63], [-0.92, 5.85, 15.93], [-2.77, 5.85, 17.75], [-0.92, 3.98, 18.06], [-0.92, 6.15, 18.29], [-0.92, 5.99, 19.95], [-2.77, 4.04, 20.55], [-2.74, 4.14, 22.2], [-2.73, 5.92, 22.45], [-0.9, 3.9, 22.97], [-2.71, 7.57, 24.91], [-0.61, 5.86, 25.41], [-0.93, 7.98, 25.0], [-0.86, 7.85, 27.03], [-2.77, 7.92, 6.92], [-2.77, 8.09, 8.57], [-2.77, 9.82, 8.79], [-0.93, 7.79, 9.11], [4.6, 3.9, 10.95], [-0.93, 9.68, 11.25], [6.45, 3.61, 11.48], [6.45, 3.77, 13.14], [-2.77, 9.62, 13.74], [-2.77, 9.45, 15.4], [4.61, 3.82, 15.63], [-0.92, 9.75, 15.93], [-2.77, 9.75, 17.75], [-0.92, 7.89, 18.06], [-0.92, 10.05, 18.29], [-0.92, 9.89, 19.95], [-2.77, 7.94, 20.55], [-2.78, 8.05, 22.18], [-2.81, 9.8, 22.43], [-0.97, 7.82, 22.86], [4.47, 3.86, 24.6], [-1.02, 9.76, 25.02], [6.43, 3.87, 25.11], [6.26, 3.78, 27.04], [-6.45, 7.92, 6.92], [-6.45, 8.09, 8.57], [0.92, 2.02, 8.79], [-4.61, 7.79, 9.11], [0.92, 3.9, 10.95], [2.76, 1.88, 11.25], [2.76, 3.61, 11.48], [2.77, 3.77, 13.14], [0.92, 1.82, 13.74], [0.92, 1.65, 15.4], [0.92, 3.82, 15.63], [2.77, 1.95, 15.93], [0.92, 1.95, 17.75], [-4.61, 7.89, 18.06], [2.77, 2.25, 18.29], [2.77, 2.08, 19.95], [-6.45, 7.94, 20.55], [-6.46, 8.01, 22.2], [0.96, 1.96, 22.44], [-4.62, 7.76, 22.97], [1.09, 3.77, 24.68], [2.8, 1.7, 25.09], [2.8, 3.49, 25.3], [2.96, 3.44, 27.1], [0.92, 4.01, 6.92], [0.92, 4.18, 8.57], [0.92, 5.92, 8.79], [2.76, 3.89, 9.11], [0.92, 7.8, 10.95], [2.76, 5.78, 11.25], [2.76, 7.51, 11.48], [2.77, 7.67, 13.14], [0.92, 5.72, 13.74], [0.92, 5.55, 15.4], [0.92, 7.72, 15.63], [2.77, 5.85, 15.93], [0.92, 5.85, 17.75], [2.77, 3.98, 18.06], [2.77, 6.15, 18.29], [2.77, 5.99, 19.95], [0.92, 4.04, 20.55], [0.96, 4.18, 22.18], [0.9, 5.93, 22.46], [2.78, 3.98, 22.63], [0.92, 7.85, 24.52], [2.82, 5.91, 25.0], [2.77, 7.64, 25.07], [2.5, 7.75, 26.9], [0.92, 7.92, 6.92], [0.92, 8.09, 8.57], [0.92, 9.82, 8.79], [2.76, 7.79, 9.11], [-6.46, 7.8, 10.95], [-4.61, 5.78, 11.25], [-4.61, 7.51, 11.48], [-4.61, 7.67, 13.14], [0.92, 9.62, 13.74], [0.92, 9.45, 15.4], [-6.45, 7.72, 15.63], [-4.61, 5.85, 15.93], [0.92, 9.75, 17.75], [2.77, 7.89, 18.06], [-4.61, 6.15, 18.29], [-4.61, 5.99, 19.95], [0.92, 7.94, 20.55], [0.92, 8.04, 22.2], [0.95, 9.81, 22.45], [2.8, 7.82, 22.82], [-6.51, 7.69, 24.99], [-4.72, 5.8, 25.01], [-4.65, 7.51, 25.06], [-4.96, 7.54, 27.38], [4.61, 4.01, 6.92], [4.61, 4.18, 8.57], [4.6, 5.92, 8.79], [6.45, 3.89, 9.11], [-2.77, 3.9, 10.95], [-0.93, 1.88, 11.25], [-0.92, 3.61, 11.48], [-0.92, 3.77, 13.14], [4.61, 5.72, 13.74], [4.61, 5.55, 15.4], [-2.77, 3.82, 15.63], [-0.92, 1.95, 15.93], [4.61, 5.85, 17.75], [6.45, 3.98, 18.06], [-0.92, 2.25, 18.29], [-0.92, 2.08, 19.95], [4.61, 4.04, 20.55], [4.62, 4.17, 22.18], [4.68, 5.93, 22.43], [6.48, 3.91, 22.86], [-2.72, 4.01, 24.96], [-0.96, 1.96, 25.06], [-0.88, 3.7, 24.98], [-0.57, 3.82, 27.03], [-0.62, 4.85, 39.16], [0.75, 5.23, 37.85], [-2.35, 8.03, 37.05], [0.03, 6.54, 36.66], [-1.7, 6.84, 35.5], [-1.02, 8.51, 34.49], [-0.99, 5.54, 34.21], [0.75, 5.23, 33.09], [-2.41, 8.16, 32.04], [0.04, 6.61, 31.8], [-1.7, 6.76, 30.6], [-1.04, 8.43, 29.63], [-0.95, 5.55, 29.27], [-0.49, 6.0, 27.29], [-2.95, 9.12, 27.15], [-3.08, 9.4, 39.16], [-1.71, 9.79, 37.85], [2.57, 4.78, 37.05], [4.95, 3.28, 36.66], [3.21, 3.59, 35.5], [3.9, 5.26, 34.49], [3.92, 2.28, 34.21], [-1.71, 9.78, 33.09], [2.47, 4.92, 32.01], [4.95, 3.31, 31.83], [3.31, 3.62, 30.71], [3.77, 5.22, 29.61], [4.15, 2.3, 29.41], [-1.5, 9.64, 28.17], [1.36, 5.45, 27.42], [-3.08, 3.55, 39.16], [-1.71, 3.93, 37.85], [-4.81, 6.73, 37.05], [-2.43, 5.24, 36.66], [-4.16, 5.54, 35.5], [-3.47, 7.21, 34.49], [-3.45, 4.24, 34.21], [-1.71, 3.93, 33.09], [-4.86, 6.84, 32.1], [-2.4, 5.26, 31.73], [-4.21, 5.51, 30.64], [-3.32, 7.01, 29.65], [-3.62, 4.09, 29.43], [-1.96, 3.79, 28.29], [0.86, 1.59, 27.44], [-5.54, 8.1, 39.16], [-4.16, 8.49, 37.85], [0.11, 3.48, 37.05], [2.49, 1.98, 36.66], [0.75, 2.29, 35.5], [1.44, 3.96, 34.49], [1.46, 0.98, 34.21], [-4.17, 8.48, 33.09], [0.06, 3.6, 32.02], [2.47, 2.06, 31.8], [0.67, 2.22, 30.71], [1.75, 3.33, 29.55], [-5.72, 8.62, 29.61], [2.73, 1.69, 28.05], [-2.37, 5.43, 27.39], [1.84, 6.15, 39.16], [3.21, 6.54, 37.85], [0.11, 9.33, 37.05], [2.49, 7.84, 36.66], [0.75, 8.14, 35.5], [1.44, 9.81, 34.49], [1.46, 6.84, 34.21], [3.2, 6.53, 33.09], [-0.02, 9.5, 32.06], [2.45, 7.88, 31.83], [0.82, 8.28, 30.72], [1.48, 9.91, 29.72], [1.24, 7.06, 29.35], [2.67, 6.4, 28.28], [0.3, 9.75, 27.57], [-0.62, 10.71, 39.16], [-6.62, 7.19, 37.85], [5.02, 6.08, 37.05], [0.03, 0.68, 36.66], [5.67, 4.89, 35.5], [-1.02, 2.66, 34.49], [6.38, 3.58, 34.21], [-6.63, 7.18, 33.09], [4.94, 6.21, 32.0], [-0.03, 0.71, 31.85], [5.66, 4.87, 30.63], [-0.94, 2.64, 29.62], [6.4, 3.5, 29.4], [-6.69, 7.6, 28.15], [4.49, 6.31, 27.49]], "relaxed_positions_A": [[-2.77, 4.01, 6.92], [-2.77, 4.18, 8.57], [-2.77, 5.92, 8.79], [-0.93, 3.89, 9.11], [-2.77, 7.8, 10.95], [-0.93, 5.78, 11.25], [-0.92, 7.51, 11.48], [-0.92, 7.67, 13.14], [-2.77, 5.72, 13.74], [-2.77, 5.55, 15.4], [-2.77, 7.72, 15.63], [-0.92, 5.85, 15.93], [-2.77, 5.85, 17.75], [-0.92, 3.98, 18.06], [-0.92, 6.15, 18.29], [-0.92, 5.99, 19.95], [-2.77, 4.04, 20.55], [-2.78, 4.16, 22.2], [-2.76, 6.02, 22.46], [-0.93, 4.05, 22.88], [-2.72, 7.9, 24.99], [-0.87, 6.0, 25.27], [-0.9, 8.2, 24.93], [-0.75, 7.88, 27.07], [-2.77, 7.92, 6.92], [-2.77, 8.09, 8.57], [-2.77, 9.82, 8.79], [-0.93, 7.79, 9.11], [4.6, 3.9, 10.95], [-0.93, 9.68, 11.25], [6.45, 3.61, 11.48], [6.45, 3.77, 13.14], [-2.77, 9.62, 13.74], [-2.77, 9.45, 15.4], [4.61, 3.82, 15.63], [-0.92, 9.75, 15.93], [-2.77, 9.75, 17.75], [-0.92, 7.89, 18.06], [-0.92, 10.05, 18.29], [-0.92, 9.89, 19.95], [-2.77, 7.94, 20.55], [-2.77, 8.03, 22.2], [-2.78, 9.84, 22.45], [-0.93, 7.95, 22.92], [4.57, 4.04, 24.56], [-0.92, 9.94, 25.02], [6.43, 4.15, 24.99], [6.45, 4.37, 26.92], [-6.45, 7.92, 6.92], [-6.45, 8.09, 8.57], [0.92, 2.02, 8.79], [-4.61, 7.79, 9.11], [0.92, 3.9, 10.95], [2.76, 1.88, 11.25], [2.76, 3.61, 11.48], [2.77, 3.77, 13.14], [0.92, 1.82, 13.74], [0.92, 1.65, 15.4], [0.92, 3.82, 15.63], [2.77, 1.95, 15.93], [0.92, 1.95, 17.75], [-4.61, 7.89, 18.06], [2.77, 2.25, 18.29], [2.77, 2.08, 19.95], [-6.45, 7.94, 20.55], [-6.46, 7.83, 22.2], [0.93, 2.07, 22.45], [-4.6, 7.92, 22.97], [0.93, 3.98, 24.67], [2.9, 2.08, 25.34], [2.77, 4.16, 25.0], [2.94, 4.19, 26.99], [0.92, 4.01, 6.92], [0.92, 4.18, 8.57], [0.92, 5.92, 8.79], [2.76, 3.89, 9.11], [0.92, 7.8, 10.95], [2.76, 5.78, 11.25], [2.76, 7.51, 11.48], [2.77, 7.67, 13.14], [0.92, 5.72, 13.74], [0.92, 5.55, 15.4], [0.92, 7.72, 15.63], [2.77, 5.85, 15.93], [0.92, 5.85, 17.75], [2.77, 3.98, 18.06], [2.77, 6.15, 18.29], [2.77, 5.99, 19.95], [0.92, 4.04, 20.55], [0.92, 3.92, 22.2], [0.93, 5.99, 22.44], [2.76, 4.03, 22.85], [0.97, 7.96, 24.57], [2.76, 5.99, 24.96], [2.72, 7.82, 25.19], [2.34, 7.57, 26.98], [0.92, 7.92, 6.92], [0.92, 8.09, 8.57], [0.92, 9.82, 8.79], [2.76, 7.79, 9.11], [-6.46, 7.8, 10.95], [-4.61, 5.78, 11.25], [-4.61, 7.51, 11.48], [-4.61, 7.67, 13.14], [0.92, 9.62, 13.74], [0.92, 9.45, 15.4], [-6.45, 7.72, 15.63], [-4.61, 5.85, 15.93], [0.92, 9.75, 17.75], [2.77, 7.89, 18.06], [-4.61, 6.15, 18.29], [-4.61, 5.99, 19.95], [0.92, 7.94, 20.55], [0.97, 7.81, 22.21], [0.93, 9.92, 22.45], [2.78, 7.96, 22.83], [-6.47, 7.98, 24.94], [-4.63, 5.96, 25.18], [-4.57, 7.7, 25.0], [-4.75, 8.02, 27.06], [4.61, 4.01, 6.92], [4.61, 4.18, 8.57], [4.6, 5.92, 8.79], [6.45, 3.89, 9.11], [-2.77, 3.9, 10.95], [-0.93, 1.88, 11.25], [-0.92, 3.61, 11.48], [-0.92, 3.77, 13.14], [4.61, 5.72, 13.74], [4.61, 5.55, 15.4], [-2.77, 3.82, 15.63], [-0.92, 1.95, 15.93], [4.61, 5.85, 17.75], [6.45, 3.98, 18.06], [-0.92, 2.25, 18.29], [-0.92, 2.08, 19.95], [4.61, 4.04, 20.55], [4.61, 4.18, 22.2], [4.61, 6.0, 22.43], [6.46, 4.03, 22.85], [-2.8, 4.06, 24.72], [-0.99, 2.07, 24.84], [-0.95, 3.87, 24.95], [-0.93, 3.8, 26.91], [-1.08, 4.45, 39.31], [0.29, 4.83, 37.99], [-2.81, 7.62, 37.19], [-0.43, 6.13, 36.8], [-2.17, 6.43, 35.64], [-1.48, 8.1, 34.64], [-1.46, 5.13, 34.36], [0.28, 4.82, 33.24], [-2.89, 7.81, 32.2], [-0.56, 6.15, 32.11], [-2.04, 6.36, 30.77], [-1.34, 7.97, 29.69], [-1.27, 5.15, 29.58], [-0.93, 5.98, 27.13], [-2.39, 9.8, 27.35], [-3.54, 9.0, 39.31], [-2.17, 9.38, 37.99], [2.1, 4.37, 37.19], [4.48, 2.88, 36.8], [2.75, 3.18, 35.64], [3.44, 4.85, 34.64], [3.46, 1.88, 34.36], [-2.18, 9.38, 33.24], [2.01, 4.56, 32.21], [4.46, 2.91, 31.95], [2.85, 3.17, 30.7], [3.42, 4.83, 29.69], [3.27, 2.07, 29.28], [-0.94, 9.46, 28.46], [0.85, 5.46, 27.53], [-3.54, 3.15, 39.31], [-2.17, 3.53, 37.99], [-5.27, 6.32, 37.19], [-2.89, 4.83, 36.8], [-4.62, 5.13, 35.64], [-3.94, 6.8, 34.64], [-3.92, 3.83, 34.36], [-2.18, 3.52, 33.24], [-5.36, 6.48, 32.21], [-2.9, 4.86, 31.88], [-4.73, 5.12, 30.71], [-3.81, 6.56, 29.96], [-3.91, 3.79, 29.44], [-2.17, 3.63, 28.45], [1.15, 2.23, 27.55], [-6.0, 7.7, 39.31], [-4.63, 8.08, 37.99], [-0.35, 3.07, 37.19], [2.03, 1.58, 36.8], [0.29, 1.88, 35.64], [0.98, 3.55, 34.64], [1.0, 0.58, 34.36], [-4.63, 8.08, 33.24], [-0.46, 3.2, 32.27], [2.01, 1.64, 31.9], [0.22, 1.84, 30.84], [1.04, 3.38, 30.08], [-6.54, 8.33, 29.6], [3.05, 2.25, 27.26], [-2.67, 5.4, 27.55], [1.37, 5.75, 39.31], [2.75, 6.13, 37.99], [-0.35, 8.92, 37.19], [2.03, 7.43, 36.8], [0.29, 7.73, 35.64], [0.98, 9.4, 34.64], [1.0, 6.43, 34.36], [2.74, 6.12, 33.24], [-0.44, 9.07, 32.24], [2.1, 7.57, 32.05], [0.32, 7.6, 30.92], [0.94, 9.26, 29.9], [1.23, 6.53, 29.72], [2.48, 6.04, 28.26], [0.56, 10.11, 27.58], [-1.08, 10.3, 39.31], [-7.09, 6.78, 37.99], [4.56, 5.67, 37.19], [-0.43, 0.28, 36.8], [5.21, 4.48, 35.64], [-1.48, 2.25, 34.64], [5.92, 3.18, 34.36], [-7.09, 6.78, 33.24], [4.47, 5.84, 32.18], [-0.51, 0.32, 32.03], [5.2, 4.47, 30.75], [-1.41, 2.3, 29.75], [5.9, 3.14, 29.58], [-6.6, 8.16, 27.73], [4.33, 6.19, 27.55]], "largest_force_eV_per_A": 0.075}, "notes_on_the_results": {"warnings": ["The Fermi level has reached r²SCAN's own conduction band, whose carriers hold it back, so the barriers are less sure. The edges are read just behind the relaxed atoms.", "The joined cell has rearranged, moving an atom of O in TaO₂ by 3.7 Å, and another search could end elsewhere."]}, "run_times": ["structure search with the learned potential PET-MAD and D3 (234 atoms): 844 s on 16 vCPUs (AMD EPYC).", "r²SCAN+rVV10 potentials and edges of a bulk crystal in our DFT code (16 atoms): 6 s on 16 vCPUs (AMD EPYC).", "HSE06 band edges of a bulk crystal in our DFT code (16 atoms): 13 s on 16 vCPUs (Intel Xeon).", "r²SCAN+rVV10 relaxation of a slab in our DFT code, 5 runs (90 to 234 atoms): 218 to 3,056 s each on 16 vCPUs (AMD EPYC, Intel Xeon).", "r²SCAN+rVV10 single point of a slab in our DFT code (234 atoms): 452 s on 60 vCPUs (Intel Xeon).", "r²SCAN+rVV10 single point of a slab in our DFT code, 2 runs (90 to 144 atoms): 67 to 202 s each on 16 vCPUs (AMD EPYC, Intel Xeon)."]}